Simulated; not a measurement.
{"property": "local vibrational modes of a defect", "host": "zinc-blende GaAs", "formula": "GaAs", "defect": "Be on a site of Ga paired with an interstitial H", "symbol": "Be_Ga–H_i", "charge": "0", "space_group_of_the_host": "F-43m", "series": ["Local modes of an interstitial H paired with another defect, in zinc-blende GaAs", "Local modes of Be_Ga–H_i in zinc-blende GaAs, by charge", "Local modes of Be_Ga–H_i(0) across hosts"], "method": "Every value is calculated by DFT, and not measured, in the plane-wave PAW program VASP 6.6.1, and is in the meta-GGA r²SCAN unless it's under another method's name. The cell has 64 sites, on the lattice of r²SCAN in our DFT code, with a shifted 2×2×2 k-mesh, a cutoff of 500 eV and the PAW files As_GW, Be, Ga_d_GW and H_GW. Each run began with a rough one in PBEsol. The form and spin that it starts from were the lowest at this charge in HSE06, in a search of many sites, shapes and spins in our DFT code, on an earlier build, in which this charge is stable for some Fermi levels. That leaves out states whose carrier spreads into the host's bands. Such a search misses a lower form in about 4% of cases. r²SCAN relaxed that start, and moved each light atom (H#2 and Be#1) by ±0.02 Å along three axes. The other force constants began as the perfect supercell's in r²SCAN, with guessed springs for new bonds. Those that a local mode needs were then calculated, by further moves along it, until at least 95% of it lay along calculated moves. That analysis is by our own code. To compare methods, r²SCAN, the screened hybrid HSE06 and the GGAs PBEsol and RPBE were each set to relax the defect in a cell of 64 sites with one k-point, and to move it there along the highest of those modes, up to three (only the highest of a degenerate set), allowing for a small change in their shape. All keep that one lattice. Each method's own would change its values. A stretch's anharmonic levels solve Schrödinger's equation on r²SCAN's curve along that mode alone. That leaves out its coupling to bends, rotation and the neighbours' own motion, which matters most for H between two atoms or in a strong hydrogen bond. There is no dispersion term, spin–orbit coupling, temperature or zero-point expansion of the lattice.", "lab_check": "For modes of H, r²SCAN passed a check against 43 measured lines, mostly stretches, in Si, Ge, III–V and II–VI compounds and oxides. Taking the anharmonic fundamental where one is given, it was 3.3% off on average and 12% at worst, and its changes between defects in one host were 15% off, with the right sign in all 61 that were over 3%. Ten of those stretches have only a harmonic value, which was 5% too high on average. With the same anharmonic shifts, HSE06 was about 4% off (mostly too high), PBEsol 6% (mostly too low) and RPBE 3%. For modes of heavier atoms, r²SCAN passed a check against 45 measured lines in semiconductors, with none in an oxide. It found no mode for one. Its harmonic values of the rest were 2.0% off on average and 9% at worst, and its changes between defects in one host were 8% off, with the right sign in 269 of the 270 that were over 3%. HSE06 was about 2% off, and PBEsol and RPBE 3 to 4% too low. Over both H and heavier atoms, 45 isotope shifts were 4.6% off. Most of the measured lines were read in abstracts, reviews and tables, and no mode in a gap of the host's bands was among them.", "known_error": "No larger cell was tried in this host. In silicon, a cell of this size with this k-mesh mostly gave wavenumbers up to 3% lower than one of 216 sites, and another structure for H beside Pt or Ag. Harder PAW files at 950 eV changed 115 defects' modes by 0.5% on average and 7% at most. Moving every atom changed three defects' by at most 0.2%. A mode near a band's edge can count as local in one cell and not in another, and one can be missed if it's weakly localised, above all in a gap, or if it lies mostly on a displaced neighbour. Under 1,000 cm⁻¹ HSE06's values, which come from its forces, are now and then rough. ", "definitions": "A local mode here lies outside the perfect crystal's phonon bands (over 1% above their top, or in a gap and 2.5% clear of them), and has at least 30% of its kinetic energy on the light atoms and their neighbours. The defect's other atoms may have modes of their own, which are given apart, and only where they were calculated and lie over 2% above the bands. The point group is that of the atoms within about 3 Å of the defect, to 0.05 Å. Modes that it makes degenerate are given as one, at their mean, since the cell's shape and its k-points can split them, and can lower the point group too. Wavenumbers are harmonic unless they're called anharmonic, and are for each element's commonest isotope. Whether a mode shows in infrared absorption or Raman scattering isn't calculated. A light atom's force constants and own wavenumbers are with every other atom held, along its three principal axes, and aren't lines of a spectrum. Its quartiles are those of the wavenumbers among which its kinetic energy along that axis is shared once all atoms move. Inside the host's bands these are rough, since they rest mostly on the perfect crystal's force constants, and are no sharp lines. A small v is a vacancy.", "notes": ["RPBE has no value for a mode that may mix strongly with others in that method, or that it found unstable."], "structure_in_r²SCAN": {"shape": "One Be lies 0.48 Å from a 4-fold site of Ga, with 1 H at 1.73 Å and 3 As at 2.22 to 2.23 Å. One H lies between the sites, with 1 As at 1.53 Å and 1 Be at 1.73 Å. Those two atoms are 1.73 Å apart.", "point_group": "C3v", "atoms_Å": {"Be#1": "0.000 0.000 0.000", "H#2": "0.991 1.012 0.994", "As#3": "1.880 1.884 1.881", "As#4": "1.610 -1.085 -1.086", "As#5": "-1.087 -1.085 1.610", "As#6": "-1.087 1.610 -1.087"}, "largest_force_left_eV/Å": 0.006}, "electrons_in_r²SCAN": {"net_spin_μB": 0, "least_gap_within_one_spin_at_the_k_point_eV": 1.68, "energies_of_other_net_spins_above_it_unrelaxed_with_64_sites_and_one_k_point_eV": {"2 μB": 1.68}}, "top_of_the_host's_phonon_bands_in_r²SCAN": "285 cm⁻¹, from the force constants of a perfect cell of 216 sites. Those lack the long-range field of the longest longitudinal optical waves, which may lie higher, or in a gap. Without that field a gap among the optical bands can also close, and a mode in it then isn't listed.", "local_modes": [{"r²SCAN_wavenumber_cm⁻¹": 2101, "degeneracy": 1, "lies": "637% above the host's phonon bands", "motion": "It mainly stretches As#3–H#2.", "shares_of_its_kinetic_energy": {"H#2": 0.99}, "moves_for_a_longest_of_1": {"H#2": "-0.58 -0.57 -0.58"}, "changes_of_bonds_with_those_moves": {"H#2–As#3": 1.01, "Be#1–H#2": -1.0}, "direction_of_H#2's_move": "0° from a ⟨111⟩ direction", "isotopes_in_r²SCAN": [{"change": "D in place of H at H#2", "wavenumber_cm⁻¹": 1494, "shift_cm⁻¹": -606.8, "ratio_of_H's_to_D's": 1.406}], "anharmonic_in_r²SCAN": {"fundamental_cm⁻¹": "not given, as the stretch pulls on the neighbours too hard for one coordinate to describe it, which makes its harmonic value rough too", "change_in_As#3–H#2_in_Å_and_energy_in_eV": ["-0.323 1.483", "-0.162 0.276", "0.000 0.000", "0.162 0.168", "0.323 0.578", "0.485 1.237"]}, "by_method_with_64_sites_and_one_k_point_cm⁻¹": {"r²SCAN": 2084, "HSE06": 2118, "PBEsol": 1926, "RPBE": 1972}, "methods'_range_as_%_of_their_mean": 9.5}, {"r²SCAN_wavenumber_cm⁻¹": 547, "degeneracy": 2, "split_in_this_cell_into_cm⁻¹": [548, 547], "lies": "92% above the host's phonon bands", "shares_of_its_kinetic_energy": {"Be#1": 0.9, "H#2": 0.03, "As#4": 0.02, "As#5": 0.02, "As#6": 0.02}, "isotopes_in_r²SCAN": [{"change": "D in place of H at H#2", "wavenumber_cm⁻¹": 544, "shift_cm⁻¹": -2.8, "ratio_of_H's_to_D's": 1.005}], "by_method_with_64_sites_and_one_k_point_cm⁻¹": {"r²SCAN": 559, "HSE06": 573, "PBEsol": 564, "RPBE": 582}, "methods'_range_as_%_of_their_mean": 4.0}, {"r²SCAN_wavenumber_cm⁻¹": 377, "degeneracy": 2, "split_in_this_cell_into_cm⁻¹": [378, 376], "lies": "32% above the host's phonon bands", "motion": "H#2 moves across its bonds to As#3 and Be#1: a bend, or wag.", "shares_of_its_kinetic_energy": {"H#2": 0.83, "As#3": 0.05, "Be#1": 0.03}, "isotopes_in_r²SCAN": [{"change": "D in place of H at H#2", "no_value": "It then mixes with other modes, or no longer counts as local."}], "note": "In a cell of 64 sites with one k-point it changed its shape, or by over 6%, so its value is less sure, and the methods aren't compared on it."}, {"r²SCAN_wavenumber_cm⁻¹": 328, "degeneracy": 1, "lies": "15% above the host's phonon bands", "shares_of_its_kinetic_energy": {"Be#1": 0.86}, "moves_for_a_longest_of_1": {"Be#1": "-0.58 -0.57 -0.58", "H#2": "0.15 -0.18 0.10"}, "changes_of_bonds_with_those_moves": {"Be#1–H#2": 1.04, "Be#1–As#4": -0.16, "Be#1–As#5": -0.17, "Be#1–As#6": -0.19}, "direction_of_Be#1's_move": "1° from a ⟨111⟩ direction"}], "light_atoms_in_r²SCAN": [{"atom": "H#2", "neighbours_Å": {"As#3": 1.529, "Be#1": 1.73}, "angle_between_them_°": 179, "principal_axes": [{"axis": "-0.58 -0.57 -0.58", "force_constant_eV/Å²": 16.2, "own_wavenumber_cm⁻¹": 2090, "quartiles_cm⁻¹": [2100, 2100, 2100]}, {"axis": "-0.34 -0.47 0.81", "force_constant_eV/Å²": 0.5, "own_wavenumber_cm⁻¹": 367, "quartiles_cm⁻¹": [380, 380, 380]}, {"axis": "-0.74 0.67 0.08", "force_constant_eV/Å²": 0.49, "own_wavenumber_cm⁻¹": 364, "quartiles_cm⁻¹": [380, 380, 380]}], "harmonic_zero_point_energy_saved_by_D_meV": 51}, {"atom": "Be#1", "neighbours_Å": {"H#2": 1.73, "As#4": 2.225, "As#5": 2.225, "As#6": 2.226}, "principal_axes": [{"axis": "0.73 -0.05 -0.68", "force_constant_eV/Å²": 9.13, "own_wavenumber_cm⁻¹": 525, "quartiles_cm⁻¹": [550, 550, 550]}, {"axis": "0.36 -0.82 0.45", "force_constant_eV/Å²": 9.09, "own_wavenumber_cm⁻¹": 524, "quartiles_cm⁻¹": [550, 550, 550]}, {"axis": "0.58 0.57 0.58", "force_constant_eV/Å²": 3.32, "own_wavenumber_cm⁻¹": 316, "quartiles_cm⁻¹": [330, 330, 330]}]}], "bonds_by_method_with_64_sites_and_one_k_point_Å": {"H#2–As#3": {"r²SCAN": 1.53, "HSE06": 1.53, "PBEsol": 1.566, "RPBE": 1.56}, "Be#1–H#2": {"r²SCAN": 1.736, "HSE06": 1.731, "PBEsol": 1.686, "RPBE": 1.652}}, "host_crystal": {"primitive_cell_Å": ["2.8340 -2.8341 0.0000", "-2.8340 0.0000 -2.8340", "2.8340 2.8341 0.0000"], "supercell_matrices": {"64 sites": [[2, 4, 2], [2, 0, 2], [2, 0, -2]]}}, "run_times": ["r²SCAN relaxation, force constants and local modes, in VASP, in the small cell, on a 2×2×2 k-mesh (65 atoms): 6,753 s on 32 vCPUs (AMD EPYC).", "r²SCAN relaxation and displacements, in VASP, in the small cell (65 atoms): 1,112 s on 16 vCPUs (AMD EPYC).", "HSE06 relaxation and displacements, in VASP, in the small cell (65 atoms): 1,552 s on 32 vCPUs (AMD EPYC).", "PBEsol relaxation and displacements, in VASP, in the small cell (65 atoms): 738 s on 16 vCPUs (AMD EPYC).", "RPBE relaxation and displacements, in VASP, in the small cell (65 atoms): 563 s on 16 vCPUs (AMD EPYC).", "r²SCAN single point at another spin, in VASP, in the small cell (65 atoms): 110 s on 32 vCPUs (AMD EPYC)."]}